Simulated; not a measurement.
{"material": "Aea2 Si₂CN₄(100) on Pnma Sr₃SiO(010)", "family": "junctions of semiconductors and insulators", "design": {"substrate": "Sr3SiO", "film": "Si2CN4", "fit": 1}, "method": "One abrupt interface between two stoichiometric slabs in vacuum, at 0 K, with the film strained to the substrate. Each crystal was relaxed beforehand in r²SCAN+rVV10 in VASP. The learned potential PET-MAD ranked its faces and endings, and with D3 chose the arrangement, and but for a ferromagnet set the film's thinning and inner displacements and each slab's far face, which DFT holds as they are. r²SCAN+rVV10 in our DFT code (PAW, 480 eV, dipole correction) relaxed up to 6 Å on each side of the interface, and the same atoms of each slab alone, for up to three pairs of endings. The values are those of the pair with the highest work of separation less what its two cuts cost in the potential. Band edges are those of the unstrained bulk crystals in HSE06, plus any spin–orbit shift from r²SCAN in VASP, lined up by the atoms' potentials in each slab's middle, and followed to the interface along any field there.", "check_against_measurements": {"summary": "The valence offsets were compared with published measurements on 103 pairs, whatever face was measured, and the conduction offsets on 40, many of them derived from measured gaps. They were 0.91 and 0.93 eV off (root mean square). Half of the valence offsets were within 0.38 eV, but 19 missed by over 1 eV, and the worst by 3.9 eV. Sorted afterwards, those with a face that is said to be made neutral by a partly filled plane, or with a warning of a field, did no better than predicting no change, and those with a gap of over 6 eV were about 1.2 eV off. The work and the dipole are unchecked. About a fifth of the library was added after this comparison: most of its magnets, ordered alloys and semimetals, every crystal of over 24 atoms, and those with Pr, Nd or a noble gas.", "properties": {"valence offset": {"bar": "missed, with a mean error in a change of 0.92 eV, against a bar of 0.35 and 1.76 for predicting no change", "least_change_taken_as_resolved": "0.95 eV"}, "conduction offset": {"bar": "missed, with a mean error in a change of 0.70 eV, against a bar of 0.35 and 1.42 for predicting no change", "least_change_taken_as_resolved": "0.95 eV"}}}, "warnings": ["Nothing tests whether the two crystals would react, or whether this interface could be grown. Other faces, endings or oxygen contents can give very different values."], "caution": "Some of these results are doubtful; see the notes after them.", "substrate": {"formula": "Sr3SiO", "space_group": "Pnma", "lattice_lengths_A": [7.107, 10.057, 7.12], "face": "(010)", "cells_in_the_ending": 1, "outer_planes_before_relaxing": "Sr₂O, Sr₂Si₂ at 2.5 Å", "hse06_gap_eV": 0.68, "spin_orbit_coupling_included": true, "bare_ionisation_energy_eV": 2.12, "bare_electron_affinity_eV": 1.44}, "film": {"formula": "Si2CN4", "space_group": "Aea2", "lattice_lengths_A": [5.447, 13.937, 4.835], "face": "(100)", "cells_in_the_ending": 1, "outer_planes_before_relaxing": "SiN, CN₂ at 0.7 Å, SiN at 1.3 Å, SiN at 2.8 Å", "hse06_gap_eV": 5.77, "spin_orbit_coupling_included": false, "bare_ionisation_energy_eV": 7.77, "bare_electron_affinity_eV": 2.0}, "fit": "3 cells of Si₂CN₄(100) on 2 of Sr₃SiO(010), with [01-3] along [10-1], in 101.2 Å² and 247 atoms; the film is strained by +2.0% and −1.8% in the plane and −0.7% along its normal", "values": {"valence_offset_eV": -3.37, "conduction_offset_eV": 1.71, "work_of_separation_J_per_m2": 1.8, "shortest_distance_across_A": 1.62, "interface_dipole_eV": 2.28, "alignment": "straddling (type I), with the lower conduction edge in Sr₃SiO and the higher valence edge in Sr₃SiO"}, "standard_errors": {}, "definitions": {"valence_offset_eV": "The film's valence edge less the substrate's.", "conduction_offset_eV": "The film's conduction edge less the substrate's.", "work_of_separation_J_per_m2": "The energy to part the interface into two relaxed slabs, with the film still strained.", "shortest_distance_across_A": "The shortest distance between an atom of the substrate and one of the film.", "interface_dipole_eV": "How far joining raises the film's levels against the substrate's, from where a common vacuum level puts them."}, "search": ["the learned potential PET-MAD, with D3's dispersion, relaxed 32 placings, and has a work of separation of 1.81 J/m² for this one", "Sr₃SiO ends, before relaxing and in one cell of its face, in Sr₂O, Sr₂Si₂ at 2.5 Å", "Si₂CN₄ ends, before relaxing and in one cell of its face, in SiN, CN₂ at 0.7 Å, SiN at 1.3 Å, SiN at 2.8 Å"], "other_endings": [], "bonding": "shortest distance across 1.62 Å (Si–O, the film's atom first); contacts within 1.17 times their covalent radii and 0.7 Å of both atoms' shortest: Si–O 2.0 per nm² at 1.62–1.63 Å, N–Sr 10.9 per nm² at 2.46–3.03 Å, Si–Si 1.0 per nm² at 2.54 Å, C–Sr 2.0 per nm² at 3.00–3.10 Å, Si–Sr 3.0 per nm² at 3.00–3.14 Å", "structure": {"cell_A": [[7.107, 7.12, 0.0], [-7.107, 7.12, 0.0], [0.0, 0.0, 57.6]], "symbols": "O Sr Sr Sr Sr Si Si Sr Sr O O Sr Sr Sr Sr Si Si Sr Sr O O Sr Sr Sr Sr Si Si Sr Sr O O Sr Sr Sr Sr Si Si Sr Sr O O Sr Sr Sr Sr Si Si Sr Sr O O Sr Sr Sr Sr Si Si Sr Sr O O Sr Sr Sr Sr Si Si Sr Sr O O Sr Sr Sr Sr Si Si Sr Sr O O Sr Sr Sr Sr Si Si Sr Sr O O Sr Sr Sr Sr Si Si Sr Sr O N Si N C N Si N N Si N C N Si N N Si N C N Si N N Si N C N Si N N Si N C N Si N N Si N C N Si N N Si N C N Si N N Si N C N Si N N Si N C N Si N N Si N C N Si N N Si N C N Si N N Si N C N Si N N Si N C N Si N N Si N C N Si N N Si N C N Si N N Si N C N Si N N Si N C N Si N N Si N C N Si N N Si N C N Si N N Si N C N Si N N Si N C N Si N", "substrate_atoms": 100, "positions_from_the_learned_potential_A": [[3.63, 3.91, 6.98], [2.03, 5.37, 7.23], [-1.62, 12.12, 7.18], [-0.09, 7.72, 9.29], [-3.64, 9.92, 9.02], [3.83, 6.9, 9.32], [0.22, 3.66, 9.36], [-1.59, 12.23, 11.45], [1.99, 5.5, 11.44], [0.02, 0.05, 11.76], [-3.54, 10.63, 11.83], [1.6, 1.99, 12.11], [-1.99, 8.7, 12.11], [0.04, 6.72, 14.31], [3.6, 3.96, 14.31], [-3.67, 7.15, 14.31], [-0.12, 10.66, 14.31], [-1.95, 8.72, 16.53], [1.6, 1.96, 16.53], [3.55, 3.56, 16.82], [0.0, 0.0, 16.82], [1.95, 5.52, 17.11], [-1.6, 12.28, 17.11], [-0.04, 7.52, 19.34], [-3.6, 10.28, 19.34], [3.67, 7.1, 19.34], [0.12, 3.58, 19.34], [-1.6, 12.28, 21.56], [1.95, 5.52, 21.56], [0.0, 0.0, 21.85], [3.55, 3.56, 21.85], [1.6, 1.96, 22.14], [-1.95, 8.72, 22.14], [0.04, 6.72, 24.36], [3.6, 3.96, 24.36], [-3.67, 7.15, 24.36], [-0.12, 10.66, 24.36], [-1.89, 8.68, 26.55], [1.65, 1.91, 26.62], [3.58, 3.6, 26.88], [7.0, 7.18, 26.96], [2.0, 5.55, 27.42], [-1.54, 12.22, 27.1], [-0.26, 7.54, 29.53], [-3.52, 10.04, 29.34], [3.82, 6.93, 30.3], [0.3, 3.62, 29.37], [-1.33, 11.65, 31.39], [2.06, 4.66, 32.04], [-3.27, 10.05, 31.76], [-3.48, 3.91, 6.98], [-5.08, 5.37, 7.23], [-1.62, 5.0, 7.18], [-0.09, 0.6, 9.29], [3.47, 9.92, 9.02], [-3.28, 6.9, 9.32], [0.22, 10.78, 9.36], [-1.59, 5.11, 11.45], [-5.12, 5.5, 11.44], [0.02, 7.17, 11.76], [3.57, 10.63, 11.83], [1.6, 9.11, 12.11], [5.12, 8.7, 12.11], [0.04, 13.84, 14.31], [-3.51, 3.96, 14.31], [3.44, 7.15, 14.31], [-0.12, 3.54, 14.31], [5.15, 8.72, 16.53], [1.6, 9.08, 16.53], [3.55, 10.68, 16.82], [0.0, 7.12, 16.82], [-5.15, 5.52, 17.11], [-1.6, 5.16, 17.11], [-0.04, 0.4, 19.34], [3.51, 10.28, 19.34], [-3.44, 7.1, 19.34], [0.12, 10.71, 19.34], [-1.6, 5.16, 21.56], [-5.15, 5.52, 21.56], [0.0, 7.12, 21.85], [3.55, 10.68, 21.85], [1.6, 9.08, 22.14], [5.15, 8.72, 22.14], [0.04, 13.84, 24.36], [-3.51, 3.96, 24.36], [3.44, 7.15, 24.36], [-0.12, 3.54, 24.36], [5.14, 8.82, 26.52], [1.63, 9.09, 26.64], [3.56, 10.65, 26.7], [0.08, 7.07, 26.97], [-5.16, 5.38, 27.27], [-1.61, 5.05, 27.28], [-0.31, 0.63, 29.37], [2.83, 9.94, 30.75], [-3.35, 7.08, 28.92], [0.12, 10.51, 29.01], [-1.47, 4.67, 31.77], [-4.63, 7.16, 31.62], [-3.97, 5.02, 32.07], [-1.96, 5.3, 50.62], [-1.55, 6.76, 50.07], [-0.01, 7.4, 50.06], [1.2, 7.21, 50.02], [-4.72, 4.76, 49.97], [-3.05, 4.62, 49.56], [-2.73, 7.7, 49.28], [-2.89, 5.31, 47.94], [-3.25, 6.98, 47.77], [-4.91, 7.23, 47.49], [1.0, 4.84, 47.31], [-0.2, 4.89, 47.15], [-1.84, 4.6, 46.76], [-2.23, 7.69, 46.57], [-2.21, 5.32, 45.23], [-1.82, 6.98, 45.05], [-0.19, 7.4, 44.7], [1.0, 7.22, 44.55], [2.19, 11.82, 44.41], [-3.25, 4.58, 44.06], [-2.87, 7.67, 43.86], [-2.87, 5.3, 42.54], [-3.25, 6.95, 42.34], [-4.92, 7.08, 42.0], [1.0, 4.85, 41.85], [-0.19, 5.03, 41.7], [-1.82, 4.61, 41.35], [-2.21, 7.69, 41.17], [-2.21, 5.32, 39.82], [-1.82, 6.98, 39.64], [-0.19, 7.4, 39.29], [1.0, 7.22, 39.14], [2.19, 11.82, 39.0], [-3.25, 4.58, 38.65], [-2.87, 7.67, 38.45], [-2.87, 5.29, 37.11], [-3.23, 6.96, 36.94], [-4.86, 7.22, 36.49], [1.01, 4.8, 36.37], [-0.19, 4.85, 36.2], [-1.85, 4.58, 35.93], [-2.13, 7.64, 35.76], [-2.37, 5.26, 34.38], [-1.92, 6.91, 34.2], [-0.23, 6.77, 33.6], [0.96, 7.07, 33.52], [1.95, 11.6, 34.42], [-3.67, 4.39, 33.55], [-2.77, 7.69, 33.0], [5.15, 7.67, 50.62], [-1.55, 2.01, 50.07], [-0.01, 2.65, 50.06], [1.2, 2.47, 50.02], [2.39, 7.14, 49.97], [4.06, 6.99, 49.56], [-2.73, 2.95, 49.28], [4.22, 7.68, 47.94], [3.85, 9.35, 47.77], [2.19, 9.61, 47.49], [-6.11, 7.21, 47.31], [6.91, 7.26, 47.15], [5.26, 6.98, 46.76], [-2.23, 2.94, 46.57], [4.89, 7.69, 45.23], [-1.82, 2.23, 45.05], [-0.19, 2.65, 44.7], [1.0, 2.47, 44.55], [2.19, 7.07, 44.41], [3.85, 6.95, 44.06], [-2.87, 2.93, 43.86], [4.24, 7.67, 42.54], [3.86, 9.33, 42.34], [2.19, 9.45, 42.0], [-6.11, 7.22, 41.85], [-0.19, 0.28, 41.7], [5.29, 6.98, 41.35], [-2.21, 2.94, 41.17], [4.89, 7.69, 39.82], [-1.82, 2.23, 39.64], [-0.19, 2.65, 39.29], [1.0, 2.47, 39.14], [2.19, 7.07, 39.0], [3.85, 6.95, 38.65], [-2.87, 2.93, 38.45], [4.26, 7.67, 37.1], [3.84, 9.32, 36.96], [2.19, 9.49, 36.59], [-6.06, 7.21, 36.34], [6.96, 7.26, 36.14], [5.28, 7.0, 35.88], [-2.24, 2.91, 35.76], [4.87, 7.69, 34.29], [-1.96, 2.24, 34.18], [-0.3, 2.64, 33.68], [0.9, 2.37, 33.66], [2.14, 7.3, 33.33], [3.9, 7.0, 32.97], [4.12, 10.05, 33.04], [-1.96, 10.04, 50.62], [-1.55, 11.5, 50.07], [-0.01, 12.14, 50.06], [1.2, 11.96, 50.02], [-4.72, 9.51, 49.97], [-3.05, 9.36, 49.56], [4.38, 5.32, 49.28], [-2.89, 10.06, 47.94], [3.85, 4.6, 47.77], [2.19, 4.86, 47.49], [1.0, 9.59, 47.31], [-0.2, 9.64, 47.15], [-1.84, 9.35, 46.76], [4.88, 5.31, 46.57], [-2.21, 10.06, 45.23], [-1.82, 11.72, 45.05], [-0.19, 12.14, 44.7], [1.0, 11.96, 44.55], [2.19, 2.33, 44.41], [-3.25, 9.33, 44.06], [4.24, 5.3, 43.86], [-2.87, 10.05, 42.54], [3.86, 4.58, 42.34], [2.19, 4.7, 42.0], [1.0, 9.59, 41.85], [-0.19, 9.77, 41.7], [-1.82, 9.35, 41.35], [4.89, 5.32, 41.17], [-2.21, 10.06, 39.82], [-1.82, 11.72, 39.64], [-0.19, 12.14, 39.29], [1.0, 11.96, 39.14], [2.19, 2.33, 39.0], [-3.25, 9.33, 38.65], [4.24, 5.3, 38.45], [-2.87, 10.04, 37.11], [3.85, 4.59, 36.96], [2.22, 4.81, 36.48], [1.01, 9.53, 36.39], [-0.18, 9.63, 36.15], [-1.84, 9.33, 35.92], [4.93, 5.33, 35.84], [-2.31, 10.08, 34.41], [-2.04, 11.76, 34.31], [-0.36, 11.95, 33.76], [0.79, 11.75, 34.12], [2.09, 2.22, 33.52], [-3.22, 9.28, 33.19], [4.11, 5.34, 33.13]], "relaxed_positions_A": [[3.63, 3.91, 6.98], [2.03, 5.37, 7.23], [-1.62, 12.12, 7.18], [-0.09, 7.72, 9.29], [-3.64, 9.92, 9.02], [3.83, 6.9, 9.32], [0.22, 3.66, 9.36], [-1.59, 12.23, 11.45], [1.99, 5.5, 11.44], [0.02, 0.05, 11.76], [-3.54, 10.63, 11.83], [1.6, 1.99, 12.11], [-1.99, 8.7, 12.11], [0.04, 6.72, 14.31], [3.6, 3.96, 14.31], [-3.67, 7.15, 14.31], [-0.12, 10.66, 14.31], [-1.95, 8.72, 16.53], [1.6, 1.96, 16.53], [3.55, 3.56, 16.82], [0.0, 0.0, 16.82], [1.95, 5.52, 17.11], [-1.6, 12.28, 17.11], [-0.04, 7.52, 19.34], [-3.6, 10.28, 19.34], [3.67, 7.1, 19.34], [0.12, 3.58, 19.34], [-1.6, 12.28, 21.56], [1.95, 5.52, 21.56], [0.0, 0.0, 21.85], [3.55, 3.56, 21.85], [1.6, 1.96, 22.14], [-1.95, 8.72, 22.14], [0.04, 6.72, 24.36], [3.6, 3.96, 24.36], [-3.67, 7.15, 24.36], [-0.12, 10.66, 24.36], [-1.87, 8.68, 26.56], [1.67, 1.88, 26.6], [3.58, 3.57, 26.89], [6.98, 7.2, 26.97], [1.99, 5.48, 27.33], [-1.52, 12.21, 27.06], [-0.0, 7.6, 29.42], [-3.52, 10.0, 29.37], [3.7, 6.87, 30.45], [0.28, 3.7, 29.45], [-1.34, 11.61, 31.4], [1.96, 4.51, 32.1], [-3.26, 9.98, 31.78], [-3.48, 3.91, 6.98], [-5.08, 5.37, 7.23], [-1.62, 5.0, 7.18], [-0.09, 0.6, 9.29], [3.47, 9.92, 9.02], [-3.28, 6.9, 9.32], [0.22, 10.78, 9.36], [-1.59, 5.11, 11.45], [-5.12, 5.5, 11.44], [0.02, 7.17, 11.76], [3.57, 10.63, 11.83], [1.6, 9.11, 12.11], [5.12, 8.7, 12.11], [0.04, 13.84, 14.31], [-3.51, 3.96, 14.31], [3.44, 7.15, 14.31], [-0.12, 3.54, 14.31], [5.15, 8.72, 16.53], [1.6, 9.08, 16.53], [3.55, 10.68, 16.82], [0.0, 7.12, 16.82], [-5.15, 5.52, 17.11], [-1.6, 5.16, 17.11], [-0.04, 0.4, 19.34], [3.51, 10.28, 19.34], [-3.44, 7.1, 19.34], [0.12, 10.71, 19.34], [-1.6, 5.16, 21.56], [-5.15, 5.52, 21.56], [0.0, 7.12, 21.85], [3.55, 10.68, 21.85], [1.6, 9.08, 22.14], [5.15, 8.72, 22.14], [0.04, 13.84, 24.36], [-3.51, 3.96, 24.36], [3.44, 7.15, 24.36], [-0.12, 3.54, 24.36], [5.18, 8.86, 26.42], [1.65, 9.14, 26.57], [3.58, 10.67, 26.71], [0.13, 7.1, 26.96], [-5.1, 5.43, 27.32], [-1.6, 5.06, 27.27], [-0.45, 0.67, 29.35], [3.0, 10.03, 30.64], [-3.21, 7.03, 29.08], [0.17, 10.59, 29.04], [-1.74, 5.37, 31.48], [-4.86, 7.13, 31.65], [-4.07, 5.01, 32.12], [-2.0, 5.22, 50.64], [-1.59, 6.68, 50.09], [-0.05, 7.32, 50.08], [1.16, 7.14, 50.04], [-4.76, 4.69, 49.99], [-3.09, 4.54, 49.58], [-2.77, 7.62, 49.3], [-2.93, 5.23, 47.96], [-3.3, 6.9, 47.79], [-4.96, 7.16, 47.51], [0.96, 4.77, 47.33], [-0.24, 4.82, 47.17], [-1.88, 4.53, 46.78], [-2.27, 7.61, 46.6], [-2.26, 5.24, 45.25], [-1.86, 6.9, 45.07], [-0.23, 7.32, 44.72], [0.96, 7.14, 44.57], [2.15, 11.75, 44.43], [-3.29, 4.51, 44.08], [-2.91, 7.6, 43.88], [-2.91, 5.23, 42.56], [-3.29, 6.88, 42.37], [-4.96, 7.01, 42.02], [0.96, 4.77, 41.87], [-0.23, 4.95, 41.73], [-1.86, 4.53, 41.37], [-2.26, 7.62, 41.19], [-2.26, 5.24, 39.84], [-1.86, 6.9, 39.66], [-0.23, 7.32, 39.31], [0.96, 7.14, 39.16], [2.15, 11.75, 39.02], [-3.29, 4.51, 38.67], [-2.91, 7.6, 38.47], [-2.93, 5.22, 37.14], [-3.3, 6.89, 36.95], [-4.94, 7.16, 36.55], [0.93, 4.74, 36.41], [-0.26, 4.78, 36.23], [-1.93, 4.5, 35.93], [-2.2, 7.58, 35.79], [-2.43, 5.21, 34.42], [-1.98, 6.86, 34.23], [-0.31, 6.78, 33.62], [0.9, 6.98, 33.64], [1.94, 11.42, 34.43], [-3.67, 4.3, 33.53], [-2.86, 7.58, 33.02], [5.11, 7.6, 50.64], [-1.59, 1.94, 50.09], [-0.05, 2.58, 50.08], [1.16, 2.39, 50.04], [2.34, 7.06, 49.99], [4.02, 6.92, 49.58], [-2.77, 2.88, 49.3], [4.18, 7.61, 47.96], [3.81, 9.28, 47.79], [2.15, 9.53, 47.51], [-6.15, 7.14, 47.33], [6.87, 7.19, 47.17], [5.22, 6.9, 46.78], [-2.27, 2.87, 46.6], [4.85, 7.62, 45.25], [-1.86, 2.16, 45.07], [-0.23, 2.58, 44.72], [0.96, 2.4, 44.57], [2.15, 7.0, 44.43], [3.81, 6.88, 44.08], [-2.91, 2.85, 43.88], [4.2, 7.6, 42.56], [3.81, 9.25, 42.37], [2.15, 9.38, 42.02], [-6.15, 7.15, 41.87], [-0.23, 0.21, 41.73], [5.25, 6.91, 41.37], [-2.26, 2.87, 41.19], [4.85, 7.62, 39.84], [-1.86, 2.16, 39.66], [-0.23, 2.58, 39.31], [0.96, 2.4, 39.16], [2.15, 7.0, 39.02], [3.81, 6.88, 38.67], [-2.91, 2.85, 38.47], [4.2, 7.6, 37.13], [3.8, 9.25, 36.96], [2.12, 9.42, 36.69], [-6.14, 7.15, 36.38], [6.88, 7.19, 36.2], [5.2, 6.92, 35.88], [-2.31, 2.84, 35.76], [4.81, 7.61, 34.31], [-2.0, 2.16, 34.17], [-0.29, 2.46, 33.87], [0.9, 2.26, 33.78], [2.1, 7.09, 33.56], [3.82, 6.88, 32.99], [4.15, 9.99, 33.0], [-2.0, 9.97, 50.64], [-1.59, 11.43, 50.09], [-0.05, 12.07, 50.08], [1.16, 11.89, 50.04], [-4.76, 9.44, 49.99], [-3.09, 9.29, 49.58], [4.34, 5.25, 49.3], [-2.93, 9.98, 47.96], [3.81, 4.53, 47.79], [2.15, 4.79, 47.51], [0.96, 9.51, 47.33], [-0.24, 9.56, 47.17], [-1.88, 9.28, 46.78], [4.84, 5.24, 46.6], [-2.26, 9.99, 45.25], [-1.86, 11.65, 45.07], [-0.23, 12.07, 44.72], [0.96, 11.89, 44.57], [2.15, 2.25, 44.43], [-3.29, 9.25, 44.08], [4.2, 5.23, 43.88], [-2.91, 9.97, 42.56], [3.81, 4.51, 42.37], [2.15, 4.63, 42.02], [0.96, 9.52, 41.87], [-0.23, 9.7, 41.73], [-1.86, 9.28, 41.37], [4.85, 5.24, 41.19], [-2.26, 9.99, 39.84], [-1.86, 11.65, 39.66], [-0.23, 12.07, 39.31], [0.96, 11.89, 39.16], [2.15, 2.25, 39.02], [-3.29, 9.25, 38.67], [4.2, 5.23, 38.47], [-2.94, 9.97, 37.13], [3.79, 4.51, 36.98], [2.13, 4.74, 36.57], [0.94, 9.47, 36.48], [-0.25, 9.57, 36.26], [-1.89, 9.26, 35.94], [4.86, 5.24, 35.86], [-2.32, 9.98, 34.43], [-2.05, 11.67, 34.32], [-0.36, 11.9, 33.83], [0.79, 11.64, 34.16], [2.1, 2.15, 33.57], [-3.25, 9.19, 33.19], [4.09, 5.23, 33.16]], "largest_force_eV_per_A": 0.053}, "notes_on_the_results": {"known_limit": "An outer plane is only partly filled on Sr₃SiO(010) (which keeps Sr₂O of a plane of Sr₄O₂). Such a face's bare levels may be far from a real surface's, and so may the line-up where the crystals hardly bond. The comparison with measurements didn't count these among its partly filled polar planes. The crystals have begun to react or mix, which the values include, where atoms have lost at least half of their shortest bonds to their own crystal and are bonded to the other: 1 Sr of Sr₃SiO (from O to N). Our DFT code often warns that a k-mesh, which is shifted off Γ, lacks the crystal's symmetry. For 107 bulk crystals with that warning, the HSE06 gaps were within 0.1 eV of VASP's. Its effect on the slabs is untested.", "warnings": ["The interface has rearranged, moving an atom of Sr in Sr₃SiO by 1.6 Å. The work includes that, and another search could end elsewhere."]}, "run_times": ["structure search with the learned potential PET-MAD and D3 (247 atoms): 832 s on 16 vCPUs (Intel Xeon).", "r²SCAN+rVV10 potentials and edges of a bulk crystal in our DFT code, 2 runs (14 to 20 atoms): 5 to 8 s each on 16 vCPUs (AMD EPYC).", "HSE06 band edges of a bulk crystal in our DFT code (20 atoms): 11 s on 60 vCPUs (AMD EPYC).", "HSE06 band edges of a bulk crystal in our DFT code (14 atoms): 16 s on 16 vCPUs (AMD EPYC).", "r²SCAN+rVV10 relaxation of a slab in our DFT code, 3 runs (100 to 247 atoms): 106 to 1,408 s each on 16 vCPUs (AMD EPYC, Intel Xeon).", "r²SCAN+rVV10 single point of a slab in our DFT code, 3 runs (100 to 247 atoms): 39 to 147 s each on 16 vCPUs (AMD EPYC)."]}